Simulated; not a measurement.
{"series": "Thermal ALD on η₂-CuAl(001) from [Cu(Me-amd)]2", "what_changes": "the co-reactant", "about": "These values are gathered from the members' own records, and the series may have further members that aren't given here. A pair of members is compared in the methods that have both. The methods disagree on it if two put it in opposite orders, each by more than any stated margin, and it's otherwise too close to tell if one is within that margin. Signs are counted likewise. A percentage is null where the mean size is within the margin. Agreement between methods doesn't show that they're right.", "quantities": [{"quantity": "the lowest temperature at which the film grows, limited or not, in K", "methods_and_checks": ["Our own mean-field simulations of thermal ALD on one face of the film, every 25 °C from 50 to 650 °C, with rate constants from plane-wave DFT: rev-vdW-DF2's structures and vibrations, and each functional's single points. Doses are 10 Pa of the precursor for 2 s and 100 Pa of each co-reactant for 10 s. optB88-vdW is close kin to rev-vdW-DF2, and RPBE has no dispersion, which can give a molecule a false barrier to landing. The model has only the film's own surface and buries free carbon only where a quantity says so, so it can miss the decomposition that ends a real window. It assumes that by-products never return, so that an uphill cycle can run, that a dose of Si or B limits itself, and that just one layer of a compound film can react in a cycle, and mixes freely. It also assumes that H and a co-reactant's own species don't crowd the precursor's, though in DFT's layers they do. Many windows rest on that, so a note gives rev-vdW-DF2's value with shared crowding where it differs. Each cycle has its own list of steps, whose choice can change a carbon-bearing precursor's growth hundreds of times, and decide whether there is any. A full layer can jam, since a step's products need their whole size in it, which can give a false lack of growth. Growth can be very sensitive to those sizes: making one residue 7% smaller cut one cycle's a hundredfold, and giving fragments that differ only in H their own sizes, in place of one, moved some onsets by over 200 K, in several functionals alike. Growth counts as the film's where it's near its composition, the precursor doesn't go on depositing with its residues, and no one foreign solid stays favoured, with over one atom a nm² of its foreign elements on the face, through all the doses (in unlimited growth, the precursor's) of the last cycle, or of most of the last ones where they swing. One usually is after some dose, so a real film may be impure. Growth doesn't count as self-limited where a longer dose of the precursor, or of a co-reactant with Al or Zn, was found to raise the deposit steeply, to several layers. All four functionals put every checked deposition from a halide, a carbonyl or RuO4 too far uphill, by about half of its enthalpy's mean size, so a lack of growth, or etching, may be false even where they agree. This model missed our pass mark against published processes (70% of each outcome right, and temperatures within 50 K, better than guessing their median and 75% in order). So did an earlier version, whose cases guided its changes. It ran at its own doses, on flat faces, and is fitted to no case, but wasn't built blind to any. Growth counted, self-limited or not, at any temperature that the paper tried, unless one foreign solid stayed favoured. The figures are rev-vdW-DF2's. Its new cases are too few for a pass. Of 6 processes that grew the metal, it grew it in 3, but all of those are just old cases with one more dose. In 6 that grew an oxide or a nitride, it grew no metal, but nothing else either. For 7 precursors, its temperatures of decomposition were a mean 219 K from the published ones (42% of the absolute temperature; +162 K with its sign), or 120 K (23%; +40 K) if their carbon can become graphite, against 85 K for guessing their median. Many of the published ones are only upper bounds, and one is disputed. On the old cases, which are no test of the changes, it grew the metal in 19 of the 24 that did (RPBE in 4, and rev-vdW-DF2 in 2 if every adsorbate crowds every other), and wrongly in 3 of the 11 that didn't. It was off by 78 K (16%; +58 K) in 18 lowest reported temperatures of growth, against 47 K for guessing, and by 267 K (50%; +255 K) in 8 of decomposition, or 126 K (24%; +37 K) with graphite, against 86 K. Temperatures outside 50 to 650 °C count as those ends, and without graphite 9 of the 15 precursors didn't decompose below 650 °C. Most of the processes that grew the metal burn the ligands of Ru, Rh or Ir, and none confirms the model's growth from a chloride, or of a silicide or an aluminide. The model also missed our pass mark on published processes for Co, Cu, Ni, Pt, W and four nitrides, with no silicide or aluminide among them. They were listed beforehand, but the model was then changed after runs on closely related cycles, and a few weren't calculated. In rev-vdW-DF2 it grew the metal in 13 of 15 that did (7 if every adsorbate crowds every other, and 4 in RPBE), though two of those were only a Cu precursor's own decomposition. The count stayed at 13 until more of nitrogen's steps were added, which made it 14, but that came after these results had been seen, so the gain is no test. It grew the metal in just 2 of 12 more that had been set aside as poorer tests. It grew a conducting nitride in 2 of 10 that did, and only from 450 °C. Of 28 that gave an oxide, another nitride or nothing, it wrongly grew the conductor in 11 (4 with that crowding), and nothing in 14. With O₂ or O₃ as the only co-reactant, all 12 processes of Co, Cu, Ni and W really gave oxides, but it gave the metal in 7. It was off by a mean 122 K (23% of the absolute temperature; +89 K with its sign) in 11 lowest reported temperatures of growth, most of all on the nitrides, against 79 K for guessing their median. In 11 temperatures of decomposition, many only bounds and none on Cu or Ni, it was off by 264 K (51%; +264 K), or 135 K (26%; +84 K) with graphite, against 66 K. Those figures count as 650 °C the 2 that didn't grow below that, and the 7 that didn't decompose (1 with graphite)."], "members": [{"member": "Al(C2H5)3", "note": "None up to 923 K in rev-vdW-DF2, r²SCAN+rVV10, optB88-vdW and RPBE. In rev-vdW-DF2 it may lie at a temperature above 673 K whose equations couldn't be integrated. The cycles already deposit from 473 K in rev-vdW-DF2 (solid C), 498 K in r²SCAN+rVV10 (solid C), 498 K in optB88-vdW (solid C) and 548 K in RPBE (solid AlN), and only the favouring of that solid keeps this from counting. How much of it would form wasn't calculated. Any metal from the precursor by itself grows at this compound face's rates, though it would soon cover the face, so such growth may be false. As the precursor lands, a ligand already lets go of much of its hold on the metal, so its binding includes that, and its first barriers aren't those of the whole molecule. Whether a search finds such a form is partly chance, and can make similar precursors' binding differ by over 2 eV. The precursor's carbon has no sink in the model's main runs, so any that stays shuts the face, and limits the growth by assumption. A lack of deposition by the precursor alone, or a window's upper end, is therefore no sign that it's stable. In the other limit, if its carbon can also become graphite with no barrier, which may be too easy, the precursor alone first goes on depositing at 225 °C in rev-vdW-DF2. Only bare C atoms and chains become graphite, so any other fragments can jam the face, and delay that by over 100 K. In rev-vdW-DF2 at 200, 250 and 375 to 400 °C a dose converts or removes nearly all of the main solid in the one layer within reach, so with a deeper reach it might go on."}, {"member": "Al(CH3)2Cl and then H2", "note": "None up to 923 K in rev-vdW-DF2, r²SCAN+rVV10, optB88-vdW and RPBE. In rev-vdW-DF2 it may lie at a temperature above 673 K whose equations couldn't be integrated. The cycles already deposit from 598 K in r²SCAN+rVV10 (solid AlN), and only the favouring of that solid keeps this from counting. How much of it would form wasn't calculated. Any metal from the precursor by itself grows at this compound face's rates, though it would soon cover the face, so such growth may be false. At 325 °C in rev-vdW-DF2 the deposit rises in step with the precursor's dose, though the precursor alone deposits almost nothing. That run has only the shared steps, and may crowd the precursor's own O, N or Si differently, so either result may be false. As the precursor lands, a ligand already lets go of much of its hold on the metal, so its binding includes that, and its first barriers aren't those of the whole molecule. Whether a search finds such a form is partly chance, and can make similar precursors' binding differ by over 2 eV. The precursor's carbon has no sink in the model's main runs, so any that stays shuts the face, and limits the growth by assumption. A lack of deposition by the precursor alone, or a window's upper end, is therefore no sign that it's stable. In the other limit, if its carbon can also become graphite with no barrier, which may be too easy, the precursor alone first goes on depositing at 225 °C in rev-vdW-DF2. Only bare C atoms and chains become graphite, so any other fragments can jam the face, and delay that by over 100 K. Growth counts as self-limited at 250 to 300 °C in rev-vdW-DF2; 250 to 325 °C in optB88-vdW, though it's unlimited at a lower temperature. Only thresholds tell the two apart, so it may still rise in step with the dose. In rev-vdW-DF2 at 325 and 375 to 400 °C a dose converts or removes nearly all of the main solid in the one layer within reach, so with a deeper reach it might go on. Near or below the simulated amounts of CH3* and Cl*, DFT's layers rebuild the face or react, so their saturation is unsure, and a real face may go on reacting."}, {"member": "Al(CH3)3", "note": "None up to 923 K in rev-vdW-DF2, r²SCAN+rVV10, optB88-vdW and RPBE. In rev-vdW-DF2 it may lie at a temperature above 673 K whose equations couldn't be integrated. The cycles already deposit from 648 K in rev-vdW-DF2 (solid C), 598 K in r²SCAN+rVV10 (solid AlN), 648 K in optB88-vdW (solid C) and 648 K in RPBE (solid C), and only the favouring of that solid keeps this from counting. How much of it would form wasn't calculated. Any metal from the precursor by itself grows at this compound face's rates, though it would soon cover the face, so such growth may be false. As the precursor lands, a ligand already lets go of much of its hold on the metal, so its binding includes that, and its first barriers aren't those of the whole molecule. Whether a search finds such a form is partly chance, and can make similar precursors' binding differ by over 2 eV. The precursor's carbon has no sink in the model's main runs, so any that stays shuts the face, and limits the growth by assumption. A lack of deposition by the precursor alone, or a window's upper end, is therefore no sign that it's stable. In the other limit, if its carbon can also become graphite with no barrier, which may be too easy, the precursor alone first goes on depositing at 225 °C in rev-vdW-DF2. Only bare C atoms and chains become graphite, so any other fragments can jam the face, and delay that by over 100 K. Growth counts as self-limited at 250 to 300 °C in rev-vdW-DF2; 250 to 325 °C in optB88-vdW, though it's unlimited at a lower temperature. Only thresholds tell the two apart, so it may still rise in step with the dose. In rev-vdW-DF2 at 300 °C a dose converts or removes nearly all of the main solid in the one layer within reach, so with a deeper reach it might go on. Near or below the simulated amounts of CH3*, DFT's layers rebuild the face or react, so their saturation is unsure, and a real face may go on reacting."}, {"member": "Al(CH3)3 and then H2", "note": "None up to 923 K in rev-vdW-DF2, r²SCAN+rVV10 and RPBE. In rev-vdW-DF2 it may lie at a temperature above 673 K whose equations couldn't be integrated. The cycles already deposit from 598 K in r²SCAN+rVV10 (solid AlN), 873 K in optB88-vdW (solid C) and 648 K in RPBE (solid C), and only the favouring of that solid keeps this from counting. How much of it would form wasn't calculated. Any metal from the precursor by itself grows at this compound face's rates, though it would soon cover the face, so such growth may be false. At 325 °C in rev-vdW-DF2 the deposit rises in step with the precursor's dose, though the precursor alone deposits almost nothing. That run has only the shared steps, and may crowd the precursor's own O, N or Si differently, so either result may be false. As the precursor lands, a ligand already lets go of much of its hold on the metal, so its binding includes that, and its first barriers aren't those of the whole molecule. Whether a search finds such a form is partly chance, and can make similar precursors' binding differ by over 2 eV. The precursor's carbon has no sink in the model's main runs, so any that stays shuts the face, and limits the growth by assumption. A lack of deposition by the precursor alone, or a window's upper end, is therefore no sign that it's stable. In the other limit, if its carbon can also become graphite with no barrier, which may be too easy, the precursor alone first goes on depositing at 225 °C in rev-vdW-DF2. Only bare C atoms and chains become graphite, so any other fragments can jam the face, and delay that by over 100 K. Growth counts as self-limited at 250 to 300 °C in rev-vdW-DF2; 250 to 325 °C in optB88-vdW, though it's unlimited at a lower temperature. Only thresholds tell the two apart, so it may still rise in step with the dose. In rev-vdW-DF2 at 275 and 400 °C a dose converts or removes nearly all of the main solid in the one layer within reach, so with a deeper reach it might go on. Near or below the simulated amounts of CH3*, DFT's layers rebuild the face or react, so their saturation is unsure, and a real face may go on reacting.", "optB88-vdW": 898.0}, {"member": "Al(CH3CH(CH2)CH3)3", "note": "None up to 923 K in rev-vdW-DF2, r²SCAN+rVV10, optB88-vdW and RPBE. In rev-vdW-DF2 it may lie at a temperature above 673 K whose equations couldn't be integrated. Any metal from the precursor by itself grows at this compound face's rates, though it would soon cover the face, so such growth may be false. As the precursor lands, a ligand already lets go of much of its hold on the metal, so its binding includes that, and its first barriers aren't those of the whole molecule. Whether a search finds such a form is partly chance, and can make similar precursors' binding differ by over 2 eV. The precursor's carbon has no sink in the model's main runs, so any that stays shuts the face, and limits the growth by assumption. A lack of deposition by the precursor alone, or a window's upper end, is therefore no sign that it's stable. In the other limit, if its carbon can also become graphite with no barrier, which may be too easy, the precursor alone first goes on depositing at 225 °C in rev-vdW-DF2. Only bare C atoms and chains become graphite, so any other fragments can jam the face, and delay that by over 100 K. At 225 °C in r²SCAN+rVV10, where no growth is given, Cu starts to deposit within 200 more cycles, though perhaps not as the pure film. A functional was run so long at one temperature at most, so growth may start late at others too. At 275 °C in optB88-vdW the cycles don't settle, but swing, and their mean is given. Such swings need the model's uniform layer, and may not be real. In rev-vdW-DF2 at 325 to 400 °C a dose converts or removes nearly all of the main solid in the one layer within reach, so with a deeper reach it might go on."}, {"member": "Al(N(CH3)2)3 and then H2", "note": "None up to 923 K in rev-vdW-DF2, r²SCAN+rVV10, optB88-vdW and RPBE. In rev-vdW-DF2 and optB88-vdW it may lie at a temperature above 673 K whose equations couldn't be integrated. The cycles already deposit from 398 K in optB88-vdW (solid AlN) and 823 K in RPBE (solid C), and only the favouring of that solid keeps this from counting. How much of it would form wasn't calculated. Any metal from the precursor by itself grows at this compound face's rates, though it would soon cover the face, so such growth may be false. As the precursor lands, a ligand already lets go of much of its hold on the metal, so its binding includes that, and its first barriers aren't those of the whole molecule. Whether a search finds such a form is partly chance, and can make similar precursors' binding differ by over 2 eV. The precursor's carbon has no sink in the model's main runs, so any that stays shuts the face, and limits the growth by assumption. A lack of deposition by the precursor alone, or a window's upper end, is therefore no sign that it's stable. In the other limit, if its carbon can also become graphite with no barrier, which may be too easy, the precursor alone first goes on depositing at 225 °C in rev-vdW-DF2. Only bare C atoms and chains become graphite, so any other fragments can jam the face, and delay that by over 100 K. In rev-vdW-DF2 at 150 and 275 to 400 °C a dose converts or removes nearly all of the main solid in the one layer within reach, so with a deeper reach it might go on."}, {"member": "AlCl3 and then H2", "note": "None up to 923 K in rev-vdW-DF2, r²SCAN+rVV10, optB88-vdW and RPBE. In rev-vdW-DF2 it may lie at a temperature above 673 K whose equations couldn't be integrated. Any metal from the precursor by itself grows at this compound face's rates, though it would soon cover the face, so such growth may be false. At 350 to 375 °C in r²SCAN+rVV10 the deposit rises in step with the precursor's dose, though the precursor alone deposits almost nothing. That run has only the shared steps, and may crowd the precursor's own O, N or Si differently, so either result may be false. As the precursor lands, a ligand already lets go of much of its hold on the metal, so its binding includes that, and its first barriers aren't those of the whole molecule. Whether a search finds such a form is partly chance, and can make similar precursors' binding differ by over 2 eV. The precursor's carbon has no sink in the model's main runs, so any that stays shuts the face, and limits the growth by assumption. A lack of deposition by the precursor alone, or a window's upper end, is therefore no sign that it's stable. In the other limit, if its carbon can also become graphite with no barrier, which may be too easy, the precursor alone first goes on depositing at 225 °C in rev-vdW-DF2. Only bare C atoms and chains become graphite, so any other fragments can jam the face, and delay that by over 100 K. Growth counts as self-limited at 325 °C in r²SCAN+rVV10, though it's unlimited at a lower temperature. Only thresholds tell the two apart, so it may still rise in step with the dose. Near or below the simulated amounts of Cl*, DFT's layers rebuild the face or react, so their saturation is unsure, and a real face may go on reacting."}, {"member": "AlH(CH3)2", "note": "None up to 923 K in r²SCAN+rVV10 and RPBE. Perhaps lower in rev-vdW-DF2. With shared crowding, 373 K. The cycles already deposit from 398 K in r²SCAN+rVV10 (solid AlN), and only the favouring of that solid keeps this from counting. How much of it would form wasn't calculated. Any metal from the precursor by itself grows at this compound face's rates, though it would soon cover the face, so such growth may be false. As the precursor lands, a ligand already lets go of much of its hold on the metal, so its binding includes that, and its first barriers aren't those of the whole molecule. Whether a search finds such a form is partly chance, and can make similar precursors' binding differ by over 2 eV. The precursor's carbon has no sink in the model's main runs, so any that stays shuts the face, and limits the growth by assumption. A lack of deposition by the precursor alone, or a window's upper end, is therefore no sign that it's stable. In the other limit, if its carbon can also become graphite with no barrier, which may be too easy, the precursor alone first goes on depositing at 225 °C in rev-vdW-DF2. Only bare C atoms and chains become graphite, so any other fragments can jam the face, and delay that by over 100 K. In rev-vdW-DF2 at 100 and 300 to 400 °C a dose converts or removes nearly all of the main solid in the one layer within reach, so with a deeper reach it might go on.", "rev-vdW-DF2": 323.0, "optB88-vdW": 348.0}, {"member": "AlH3(N(CH3)3)", "note": "None up to 923 K in rev-vdW-DF2, r²SCAN+rVV10 and RPBE. Perhaps lower in optB88-vdW. In rev-vdW-DF2 it may lie at a temperature above 673 K whose equations couldn't be integrated. The cycles already deposit from 398 K in r²SCAN+rVV10 (solid AlN), and only the favouring of that solid keeps this from counting. How much of it would form wasn't calculated. Any metal from the precursor by itself grows at this compound face's rates, though it would soon cover the face, so such growth may be false. As the precursor lands, a ligand already lets go of much of its hold on the metal, so its binding includes that, and its first barriers aren't those of the whole molecule. Whether a search finds such a form is partly chance, and can make similar precursors' binding differ by over 2 eV. The precursor's carbon has no sink in the model's main runs, so any that stays shuts the face, and limits the growth by assumption. A lack of deposition by the precursor alone, or a window's upper end, is therefore no sign that it's stable. In the other limit, if its carbon can also become graphite with no barrier, which may be too easy, the precursor alone first goes on depositing at 225 °C in rev-vdW-DF2. Only bare C atoms and chains become graphite, so any other fragments can jam the face, and delay that by over 100 K. In rev-vdW-DF2 at 350 to 400 °C a dose converts or removes nearly all of the main solid in the one layer within reach, so with a deeper reach it might go on.", "optB88-vdW": 323.0}, {"member": "AlI3 and then H2", "note": "None up to 923 K in rev-vdW-DF2, r²SCAN+rVV10, optB88-vdW and RPBE. In rev-vdW-DF2 it may lie at a temperature above 673 K whose equations couldn't be integrated. Any metal from the precursor by itself grows at this compound face's rates, though it would soon cover the face, so such growth may be false. At 350 to 375 °C in r²SCAN+rVV10 the deposit rises in step with the precursor's dose, though the precursor alone deposits almost nothing. That run has only the shared steps, and may crowd the precursor's own O, N or Si differently, so either result may be false. As the precursor lands, a ligand already lets go of much of its hold on the metal, so its binding includes that, and its first barriers aren't those of the whole molecule. Whether a search finds such a form is partly chance, and can make similar precursors' binding differ by over 2 eV. The precursor's carbon has no sink in the model's main runs, so any that stays shuts the face, and limits the growth by assumption. A lack of deposition by the precursor alone, or a window's upper end, is therefore no sign that it's stable. In the other limit, if its carbon can also become graphite with no barrier, which may be too easy, the precursor alone first goes on depositing at 225 °C in rev-vdW-DF2. Only bare C atoms and chains become graphite, so any other fragments can jam the face, and delay that by over 100 K. Growth counts as self-limited at 325 °C in r²SCAN+rVV10, though it's unlimited at a lower temperature. Only thresholds tell the two apart, so it may still rise in step with the dose. "}]}, {"quantity": "the width of the film's window of self-limited growth up to 400 °C, in K (25 for each temperature in it)", "methods_and_checks": ["Our own mean-field simulations of thermal ALD on one face of the film, every 25 °C from 50 to 650 °C, with rate constants from plane-wave DFT: rev-vdW-DF2's structures and vibrations, and each functional's single points. Doses are 10 Pa of the precursor for 2 s and 100 Pa of each co-reactant for 10 s. optB88-vdW is close kin to rev-vdW-DF2, and RPBE has no dispersion, which can give a molecule a false barrier to landing. The model has only the film's own surface and buries free carbon only where a quantity says so, so it can miss the decomposition that ends a real window. It assumes that by-products never return, so that an uphill cycle can run, that a dose of Si or B limits itself, and that just one layer of a compound film can react in a cycle, and mixes freely. It also assumes that H and a co-reactant's own species don't crowd the precursor's, though in DFT's layers they do. Many windows rest on that, so a note gives rev-vdW-DF2's value with shared crowding where it differs. Each cycle has its own list of steps, whose choice can change a carbon-bearing precursor's growth hundreds of times, and decide whether there is any. A full layer can jam, since a step's products need their whole size in it, which can give a false lack of growth. Growth can be very sensitive to those sizes: making one residue 7% smaller cut one cycle's a hundredfold, and giving fragments that differ only in H their own sizes, in place of one, moved some onsets by over 200 K, in several functionals alike. Growth counts as the film's where it's near its composition, the precursor doesn't go on depositing with its residues, and no one foreign solid stays favoured, with over one atom a nm² of its foreign elements on the face, through all the doses (in unlimited growth, the precursor's) of the last cycle, or of most of the last ones where they swing. One usually is after some dose, so a real film may be impure. Growth doesn't count as self-limited where a longer dose of the precursor, or of a co-reactant with Al or Zn, was found to raise the deposit steeply, to several layers. All four functionals put every checked deposition from a halide, a carbonyl or RuO4 too far uphill, by about half of its enthalpy's mean size, so a lack of growth, or etching, may be false even where they agree. This model missed our pass mark against published processes (70% of each outcome right, and temperatures within 50 K, better than guessing their median and 75% in order). So did an earlier version, whose cases guided its changes. It ran at its own doses, on flat faces, and is fitted to no case, but wasn't built blind to any. Growth counted, self-limited or not, at any temperature that the paper tried, unless one foreign solid stayed favoured. The figures are rev-vdW-DF2's. Its new cases are too few for a pass. Of 6 processes that grew the metal, it grew it in 3, but all of those are just old cases with one more dose. In 6 that grew an oxide or a nitride, it grew no metal, but nothing else either. For 7 precursors, its temperatures of decomposition were a mean 219 K from the published ones (42% of the absolute temperature; +162 K with its sign), or 120 K (23%; +40 K) if their carbon can become graphite, against 85 K for guessing their median. Many of the published ones are only upper bounds, and one is disputed. On the old cases, which are no test of the changes, it grew the metal in 19 of the 24 that did (RPBE in 4, and rev-vdW-DF2 in 2 if every adsorbate crowds every other), and wrongly in 3 of the 11 that didn't. It was off by 78 K (16%; +58 K) in 18 lowest reported temperatures of growth, against 47 K for guessing, and by 267 K (50%; +255 K) in 8 of decomposition, or 126 K (24%; +37 K) with graphite, against 86 K. Temperatures outside 50 to 650 °C count as those ends, and without graphite 9 of the 15 precursors didn't decompose below 650 °C. Most of the processes that grew the metal burn the ligands of Ru, Rh or Ir, and none confirms the model's growth from a chloride, or of a silicide or an aluminide. The model also missed our pass mark on published processes for Co, Cu, Ni, Pt, W and four nitrides, with no silicide or aluminide among them. They were listed beforehand, but the model was then changed after runs on closely related cycles, and a few weren't calculated. In rev-vdW-DF2 it grew the metal in 13 of 15 that did (7 if every adsorbate crowds every other, and 4 in RPBE), though two of those were only a Cu precursor's own decomposition. The count stayed at 13 until more of nitrogen's steps were added, which made it 14, but that came after these results had been seen, so the gain is no test. It grew the metal in just 2 of 12 more that had been set aside as poorer tests. It grew a conducting nitride in 2 of 10 that did, and only from 450 °C. Of 28 that gave an oxide, another nitride or nothing, it wrongly grew the conductor in 11 (4 with that crowding), and nothing in 14. With O₂ or O₃ as the only co-reactant, all 12 processes of Co, Cu, Ni and W really gave oxides, but it gave the metal in 7. It was off by a mean 122 K (23% of the absolute temperature; +89 K with its sign) in 11 lowest reported temperatures of growth, most of all on the nitrides, against 79 K for guessing their median. In 11 temperatures of decomposition, many only bounds and none on Cu or Ni, it was off by 264 K (51%; +264 K), or 135 K (26%; +84 K) with graphite, against 66 K. Those figures count as 650 °C the 2 that didn't grow below that, and the 7 that didn't decompose (1 with graphite)."], "members": [{"member": "Al(C2H5)3", "note": "Any metal from the precursor by itself grows at this compound face's rates, though it would soon cover the face, so such growth may be false. As the precursor lands, a ligand already lets go of much of its hold on the metal, so its binding includes that, and its first barriers aren't those of the whole molecule. Whether a search finds such a form is partly chance, and can make similar precursors' binding differ by over 2 eV. The precursor's carbon has no sink in the model's main runs, so any that stays shuts the face, and limits the growth by assumption. A lack of deposition by the precursor alone, or a window's upper end, is therefore no sign that it's stable. In the other limit, if its carbon can also become graphite with no barrier, which may be too easy, the precursor alone first goes on depositing at 225 °C in rev-vdW-DF2. Only bare C atoms and chains become graphite, so any other fragments can jam the face, and delay that by over 100 K. In rev-vdW-DF2 at 200, 250 and 375 to 400 °C a dose converts or removes nearly all of the main solid in the one layer within reach, so with a deeper reach it might go on.", "rev-vdW-DF2": 0.0, "r²SCAN+rVV10": 0.0, "optB88-vdW": 0.0, "RPBE": 0.0}, {"member": "Al(CH3)2Cl and then H2", "note": "Any metal from the precursor by itself grows at this compound face's rates, though it would soon cover the face, so such growth may be false. At 325 °C in rev-vdW-DF2 the deposit rises in step with the precursor's dose, though the precursor alone deposits almost nothing. That run has only the shared steps, and may crowd the precursor's own O, N or Si differently, so either result may be false. As the precursor lands, a ligand already lets go of much of its hold on the metal, so its binding includes that, and its first barriers aren't those of the whole molecule. Whether a search finds such a form is partly chance, and can make similar precursors' binding differ by over 2 eV. The precursor's carbon has no sink in the model's main runs, so any that stays shuts the face, and limits the growth by assumption. A lack of deposition by the precursor alone, or a window's upper end, is therefore no sign that it's stable. In the other limit, if its carbon can also become graphite with no barrier, which may be too easy, the precursor alone first goes on depositing at 225 °C in rev-vdW-DF2. Only bare C atoms and chains become graphite, so any other fragments can jam the face, and delay that by over 100 K. Growth counts as self-limited at 250 to 300 °C in rev-vdW-DF2; 250 to 325 °C in optB88-vdW, though it's unlimited at a lower temperature. Only thresholds tell the two apart, so it may still rise in step with the dose. In rev-vdW-DF2 at 325 and 375 to 400 °C a dose converts or removes nearly all of the main solid in the one layer within reach, so with a deeper reach it might go on. Near or below the simulated amounts of CH3* and Cl*, DFT's layers rebuild the face or react, so their saturation is unsure, and a real face may go on reacting.", "rev-vdW-DF2": 0.0, "r²SCAN+rVV10": 0.0, "optB88-vdW": 0.0, "RPBE": 0.0}, {"member": "Al(CH3)3", "note": "Any metal from the precursor by itself grows at this compound face's rates, though it would soon cover the face, so such growth may be false. As the precursor lands, a ligand already lets go of much of its hold on the metal, so its binding includes that, and its first barriers aren't those of the whole molecule. Whether a search finds such a form is partly chance, and can make similar precursors' binding differ by over 2 eV. The precursor's carbon has no sink in the model's main runs, so any that stays shuts the face, and limits the growth by assumption. A lack of deposition by the precursor alone, or a window's upper end, is therefore no sign that it's stable. In the other limit, if its carbon can also become graphite with no barrier, which may be too easy, the precursor alone first goes on depositing at 225 °C in rev-vdW-DF2. Only bare C atoms and chains become graphite, so any other fragments can jam the face, and delay that by over 100 K. Growth counts as self-limited at 250 to 300 °C in rev-vdW-DF2; 250 to 325 °C in optB88-vdW, though it's unlimited at a lower temperature. Only thresholds tell the two apart, so it may still rise in step with the dose. In rev-vdW-DF2 at 300 °C a dose converts or removes nearly all of the main solid in the one layer within reach, so with a deeper reach it might go on. Near or below the simulated amounts of CH3*, DFT's layers rebuild the face or react, so their saturation is unsure, and a real face may go on reacting.", "rev-vdW-DF2": 0.0, "r²SCAN+rVV10": 0.0, "optB88-vdW": 0.0, "RPBE": 0.0}, {"member": "Al(CH3)3 and then H2", "note": "Any metal from the precursor by itself grows at this compound face's rates, though it would soon cover the face, so such growth may be false. At 325 °C in rev-vdW-DF2 the deposit rises in step with the precursor's dose, though the precursor alone deposits almost nothing. That run has only the shared steps, and may crowd the precursor's own O, N or Si differently, so either result may be false. As the precursor lands, a ligand already lets go of much of its hold on the metal, so its binding includes that, and its first barriers aren't those of the whole molecule. Whether a search finds such a form is partly chance, and can make similar precursors' binding differ by over 2 eV. The precursor's carbon has no sink in the model's main runs, so any that stays shuts the face, and limits the growth by assumption. A lack of deposition by the precursor alone, or a window's upper end, is therefore no sign that it's stable. In the other limit, if its carbon can also become graphite with no barrier, which may be too easy, the precursor alone first goes on depositing at 225 °C in rev-vdW-DF2. Only bare C atoms and chains become graphite, so any other fragments can jam the face, and delay that by over 100 K. Growth counts as self-limited at 250 to 300 °C in rev-vdW-DF2; 250 to 325 °C in optB88-vdW, though it's unlimited at a lower temperature. Only thresholds tell the two apart, so it may still rise in step with the dose. In rev-vdW-DF2 at 275 and 400 °C a dose converts or removes nearly all of the main solid in the one layer within reach, so with a deeper reach it might go on. Near or below the simulated amounts of CH3*, DFT's layers rebuild the face or react, so their saturation is unsure, and a real face may go on reacting.", "rev-vdW-DF2": 0.0, "r²SCAN+rVV10": 0.0, "optB88-vdW": 0.0, "RPBE": 0.0}, {"member": "Al(CH3CH(CH2)CH3)3", "note": "Any metal from the precursor by itself grows at this compound face's rates, though it would soon cover the face, so such growth may be false. As the precursor lands, a ligand already lets go of much of its hold on the metal, so its binding includes that, and its first barriers aren't those of the whole molecule. Whether a search finds such a form is partly chance, and can make similar precursors' binding differ by over 2 eV. The precursor's carbon has no sink in the model's main runs, so any that stays shuts the face, and limits the growth by assumption. A lack of deposition by the precursor alone, or a window's upper end, is therefore no sign that it's stable. In the other limit, if its carbon can also become graphite with no barrier, which may be too easy, the precursor alone first goes on depositing at 225 °C in rev-vdW-DF2. Only bare C atoms and chains become graphite, so any other fragments can jam the face, and delay that by over 100 K. At 225 °C in r²SCAN+rVV10, where no growth is given, Cu starts to deposit within 200 more cycles, though perhaps not as the pure film. A functional was run so long at one temperature at most, so growth may start late at others too. At 275 °C in optB88-vdW the cycles don't settle, but swing, and their mean is given. Such swings need the model's uniform layer, and may not be real. In rev-vdW-DF2 at 325 to 400 °C a dose converts or removes nearly all of the main solid in the one layer within reach, so with a deeper reach it might go on.", "rev-vdW-DF2": 0.0, "r²SCAN+rVV10": 0.0, "optB88-vdW": 0.0, "RPBE": 0.0}, {"member": "Al(N(CH3)2)3 and then H2", "note": "Any metal from the precursor by itself grows at this compound face's rates, though it would soon cover the face, so such growth may be false. As the precursor lands, a ligand already lets go of much of its hold on the metal, so its binding includes that, and its first barriers aren't those of the whole molecule. Whether a search finds such a form is partly chance, and can make similar precursors' binding differ by over 2 eV. The precursor's carbon has no sink in the model's main runs, so any that stays shuts the face, and limits the growth by assumption. A lack of deposition by the precursor alone, or a window's upper end, is therefore no sign that it's stable. In the other limit, if its carbon can also become graphite with no barrier, which may be too easy, the precursor alone first goes on depositing at 225 °C in rev-vdW-DF2. Only bare C atoms and chains become graphite, so any other fragments can jam the face, and delay that by over 100 K. In rev-vdW-DF2 at 150 and 275 to 400 °C a dose converts or removes nearly all of the main solid in the one layer within reach, so with a deeper reach it might go on.", "rev-vdW-DF2": 0.0, "r²SCAN+rVV10": 0.0, "optB88-vdW": 0.0, "RPBE": 0.0}, {"member": "AlCl3 and then H2", "note": "Any metal from the precursor by itself grows at this compound face's rates, though it would soon cover the face, so such growth may be false. At 350 to 375 °C in r²SCAN+rVV10 the deposit rises in step with the precursor's dose, though the precursor alone deposits almost nothing. That run has only the shared steps, and may crowd the precursor's own O, N or Si differently, so either result may be false. As the precursor lands, a ligand already lets go of much of its hold on the metal, so its binding includes that, and its first barriers aren't those of the whole molecule. Whether a search finds such a form is partly chance, and can make similar precursors' binding differ by over 2 eV. The precursor's carbon has no sink in the model's main runs, so any that stays shuts the face, and limits the growth by assumption. A lack of deposition by the precursor alone, or a window's upper end, is therefore no sign that it's stable. In the other limit, if its carbon can also become graphite with no barrier, which may be too easy, the precursor alone first goes on depositing at 225 °C in rev-vdW-DF2. Only bare C atoms and chains become graphite, so any other fragments can jam the face, and delay that by over 100 K. Growth counts as self-limited at 325 °C in r²SCAN+rVV10, though it's unlimited at a lower temperature. Only thresholds tell the two apart, so it may still rise in step with the dose. Near or below the simulated amounts of Cl*, DFT's layers rebuild the face or react, so their saturation is unsure, and a real face may go on reacting.", "rev-vdW-DF2": 0.0, "r²SCAN+rVV10": 0.0, "optB88-vdW": 0.0, "RPBE": 0.0}, {"member": "AlH(CH3)2", "note": "Any metal from the precursor by itself grows at this compound face's rates, though it would soon cover the face, so such growth may be false. As the precursor lands, a ligand already lets go of much of its hold on the metal, so its binding includes that, and its first barriers aren't those of the whole molecule. Whether a search finds such a form is partly chance, and can make similar precursors' binding differ by over 2 eV. The precursor's carbon has no sink in the model's main runs, so any that stays shuts the face, and limits the growth by assumption. A lack of deposition by the precursor alone, or a window's upper end, is therefore no sign that it's stable. In the other limit, if its carbon can also become graphite with no barrier, which may be too easy, the precursor alone first goes on depositing at 225 °C in rev-vdW-DF2. Only bare C atoms and chains become graphite, so any other fragments can jam the face, and delay that by over 100 K. In rev-vdW-DF2 at 100 and 300 to 400 °C a dose converts or removes nearly all of the main solid in the one layer within reach, so with a deeper reach it might go on.", "rev-vdW-DF2": 25.0, "r²SCAN+rVV10": 0.0, "optB88-vdW": 25.0, "RPBE": 0.0}, {"member": "AlH3(N(CH3)3)", "note": "Any metal from the precursor by itself grows at this compound face's rates, though it would soon cover the face, so such growth may be false. As the precursor lands, a ligand already lets go of much of its hold on the metal, so its binding includes that, and its first barriers aren't those of the whole molecule. Whether a search finds such a form is partly chance, and can make similar precursors' binding differ by over 2 eV. The precursor's carbon has no sink in the model's main runs, so any that stays shuts the face, and limits the growth by assumption. A lack of deposition by the precursor alone, or a window's upper end, is therefore no sign that it's stable. In the other limit, if its carbon can also become graphite with no barrier, which may be too easy, the precursor alone first goes on depositing at 225 °C in rev-vdW-DF2. Only bare C atoms and chains become graphite, so any other fragments can jam the face, and delay that by over 100 K. In rev-vdW-DF2 at 350 to 400 °C a dose converts or removes nearly all of the main solid in the one layer within reach, so with a deeper reach it might go on.", "rev-vdW-DF2": 0.0, "r²SCAN+rVV10": 0.0, "optB88-vdW": 0.0, "RPBE": 0.0}, {"member": "AlI3 and then H2", "note": "Any metal from the precursor by itself grows at this compound face's rates, though it would soon cover the face, so such growth may be false. At 350 to 375 °C in r²SCAN+rVV10 the deposit rises in step with the precursor's dose, though the precursor alone deposits almost nothing. That run has only the shared steps, and may crowd the precursor's own O, N or Si differently, so either result may be false. As the precursor lands, a ligand already lets go of much of its hold on the metal, so its binding includes that, and its first barriers aren't those of the whole molecule. Whether a search finds such a form is partly chance, and can make similar precursors' binding differ by over 2 eV. The precursor's carbon has no sink in the model's main runs, so any that stays shuts the face, and limits the growth by assumption. A lack of deposition by the precursor alone, or a window's upper end, is therefore no sign that it's stable. In the other limit, if its carbon can also become graphite with no barrier, which may be too easy, the precursor alone first goes on depositing at 225 °C in rev-vdW-DF2. Only bare C atoms and chains become graphite, so any other fragments can jam the face, and delay that by over 100 K. Growth counts as self-limited at 325 °C in r²SCAN+rVV10, though it's unlimited at a lower temperature. Only thresholds tell the two apart, so it may still rise in step with the dose. ", "rev-vdW-DF2": 0.0, "r²SCAN+rVV10": 0.0, "optB88-vdW": 0.0, "RPBE": 0.0}], "agreement": {"margin": 25.0, "all methods but RPBE": {"on_each_member's_sign": {"agree": 0, "disagree": 0, "too_close_to_tell": 10}, "on_each_pair's_order": {"agree": 0, "disagree": 0, "too_close_to_tell": 45}}, "all methods": {"on_each_member's_sign": {"agree": 0, "disagree": 0, "too_close_to_tell": 10}, "on_each_pair's_order": {"agree": 0, "disagree": 0, "too_close_to_tell": 45}}, "r²SCAN+rVV10 against rev-vdW-DF2": {"on_each_member's_sign": {"agree": 0, "disagree": 0, "too_close_to_tell": 10}, "on_each_pair's_order": {"agree": 0, "disagree": 0, "too_close_to_tell": 45}, "mean_difference": -2.5, "mean_absolute_difference_as_percent_of_the_mean_size": null, "mean_absolute_difference_in_changes_between_members_as_percent_of_their_mean_size": null}, "optB88-vdW against rev-vdW-DF2": {"on_each_member's_sign": {"agree": 0, "disagree": 0, "too_close_to_tell": 10}, "on_each_pair's_order": {"agree": 0, "disagree": 0, "too_close_to_tell": 45}, "mean_difference": 0.0, "mean_absolute_difference_as_percent_of_the_mean_size": null, "mean_absolute_difference_in_changes_between_members_as_percent_of_their_mean_size": null}, "RPBE against rev-vdW-DF2": {"on_each_member's_sign": {"agree": 0, "disagree": 0, "too_close_to_tell": 10}, "on_each_pair's_order": {"agree": 0, "disagree": 0, "too_close_to_tell": 45}, "mean_difference": -2.5, "mean_absolute_difference_as_percent_of_the_mean_size": null, "mean_absolute_difference_in_changes_between_members_as_percent_of_their_mean_size": null}}}]}